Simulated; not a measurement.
{"series": "Pairs of La on a site of Hf with a defect on a site of O in polar orthorhombic HfO2, at the charge +1", "what_changes": "the partner", "about": "These values are gathered from the members' own records, and the series may have further members that aren't given here. A pair of members is compared in the methods that have both. The methods disagree on it if two put it in opposite orders, each by more than any stated margin, and it's otherwise too close to tell if one is within that margin. Signs are counted likewise. A percentage is null where the mean size is within the margin. Agreement between methods doesn't show that they're right.", "quantities": [{"quantity": "the relaxation volume with the Fermi level tied to the conduction band's edge, in Å³", "methods_and_checks": ["Plane-wave PAW DFT, from supercells' stresses, with each method on its own lattice. Against measurements, and as a share of their mean size, HSE06 missed the volumes of 12 dopants in Si, Ge, GaAs and diamond by 20% on average, the pressure shifts of 16 levels in Si, Ge, GaAs and InP by 19%, and the traceless dipoles of 6 defects in Si and diamond by 26%, with every clear sign right. Most of those levels' shifts are largely the band's own. No other host was checked, and so no oxide or nitride."], "members": [{"member": "C on a site of O", "HSE06": 18.5, "DD-r²SCAN": 18.2, "r²SCAN": 18.4}, {"member": "N on a site of O", "HSE06": 17.3, "DD-r²SCAN": 17.3, "r²SCAN": 17.5}, {"member": "a vacancy of O", "HSE06": 10.1, "DD-r²SCAN": 10.1, "r²SCAN": 10.1}], "agreement": {"margin": 0.7, "all methods": {"on_each_member's_sign": {"agree": 3, "disagree": 0}, "on_each_pair's_order": {"agree": 3, "disagree": 0}}, "DD-r²SCAN against HSE06": {"on_each_member's_sign": {"agree": 3, "disagree": 0}, "on_each_pair's_order": {"agree": 3, "disagree": 0}, "mean_difference": -0.1, "mean_absolute_difference_as_percent_of_the_mean_size": 0.7, "mean_absolute_difference_in_changes_between_members_as_percent_of_their_mean_size": 3.6}, "r²SCAN against HSE06": {"on_each_member's_sign": {"agree": 3, "disagree": 0}, "on_each_pair's_order": {"agree": 3, "disagree": 0}, "mean_difference": 0.0333, "mean_absolute_difference_as_percent_of_the_mean_size": 0.7, "mean_absolute_difference_in_changes_between_members_as_percent_of_their_mean_size": 3.6}}}]}